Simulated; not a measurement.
{"formula": "Ca2TiO(PO4)2", "space_group": "Cc", "property": "elastic stiffness", "method": {"name": "r²SCAN, from the stresses under strains of about 1% with the atoms relaxed, at 0 K", "program": "dft", "known_error": "In our tests of r²SCAN on semiconductors and insulators without moments, the bulk modulus was typically 6% from the measured one (167 crystals), and the shear modulus 4%, mostly too high (57)."}, "notes": ["The constants are the independent ones, in Voigt's notation, with x along a and y in the plane of a and b.", "The first three moduli are a polycrystal's, as Hill's means of Reuss's and Voigt's bounds, and they give the sound speeds and the Debye temperature. The hydrostatic bulk modulus is a single crystal's, in the limit of zero pressure. The minimum conductivity is Cahill's estimate of what vibrations alone would carry in the same solid fully disordered, at high temperature, and isn't the crystal's.", "An elastically stable crystal can still have unstable vibrations.", "The remaining notes are on the crystal's structure and ground state.", "In a wide-gap oxide of Ti, V, Nb, Ta, Mo or W, the gap in r²SCAN is typically 0 to 15% below the measured edge of absorption, by our tests."], "caution": "Some of these results are doubtful; see the notes after them.", "structure": {"cell": {"a": 7.155, "b": 15.482, "c": 6.659, "beta": 120.02}, "sites": [["Ca", "4a", 0, 0.0428, 0], ["Ca", "4a", 0.0045, 0.3781, 0.5068], ["Ti", "4a", 0.2376, 0.2467, 0.2414], ["P", "4a", 0.004, 0.1608, 0.5078], ["P", "4a", 0.0038, 0.4265, 0.0073], ["O", "4a", 0.005, 0.2013, 0.0105], ["O", "4a", 0.1168, 0.1038, 0.7236], ["O", "4a", 0.1174, 0.3658, 0.2241], ["O", "4a", 0.1664, 0.2223, 0.4882], ["O", "4a", 0.1753, 0.482, 0.0012], ["O", "4a", 0.3336, 0.0185, 0.5166], ["O", "4a", 0.3441, 0.2762, 0.0259], ["O", "4a", 0.3896, 0.3963, 0.7925], ["O", "4a", 0.3923, 0.1333, 0.2895]], "relaxed_in": "r²SCAN", "starting_structure": "a guess, made by putting other elements into another crystal's structure, and relaxing or resizing it with learned potentials"}, "values": {"bulk_modulus_GPa": 108, "shear_modulus_GPa": 42.2, "young_modulus_GPa": 112, "poisson_ratio": 0.33, "elastically_stable": true, "elastic_constants_GPa": {"C11": 205, "C12": 67.1, "C13": 72.2, "C22": 219, "C23": 83.4, "C33": 128, "C44": 55.8, "C55": 58.9, "C66": 18.6, "C15": -20.4, "C25": 9.0, "C35": 15.6, "C46": 7.1}, "density_g_per_cm3": 3.47, "hydrostatic_bulk_modulus_GPa": 105, "bulk_modulus_bounds_GPa": [105, 111], "shear_modulus_bounds_GPa": [35.7, 48.6], "universal_anisotropy_index": 1.9, "bulk_over_shear_modulus": 2.55, "young_moduli_along_x_y_z_GPa": [147, 162, 78.4], "linear_compressibilities_along_x_y_z_per_TPa": [2.26, 1.83, 5.47], "longitudinal_sound_speed_km_per_s": 6.87, "transverse_sound_speed_km_per_s": 3.48, "mean_sound_speed_km_per_s": 3.91, "debye_temperature_K": 517, "minimum_lattice_thermal_conductivity_W_per_m_K": 1.5}, "ground_state": {"method": "r²SCAN", "program": "dft", "energy_above_hull_meV_per_atom": 10, "magnetic_order": "none"}, "notes_on_the_results": {"notes": ["The crystal is so anisotropic that its polycrystal's shear modulus, and what follows from that, is only a rough guide."]}, "run_times": {"this_property": ["r²SCAN relaxation in a fixed cell for the elastic constants, 9 runs (28 atoms, 63 k-points): from 16 s (1 step) to 65 s (7 steps) on 16 vCPUs, summing to 6.0 min."]}}